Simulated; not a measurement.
{"material": "P-43m Cu₃TaSe₄(110) on Pnma YFeO₃(001)", "family": "junctions of semiconductors and insulators", "design": {"substrate": "YFeO3", "film": "Cu3TaSe4", "fit": 1}, "method": "One abrupt interface between two stoichiometric slabs in vacuum, at 0 K, with the film strained to the substrate. Indices are on the axes of each space group's standard setting. Each crystal was relaxed beforehand in r²SCAN+rVV10 in VASP. The learned potential PET-MAD ranked its faces and endings, and with D3 chose the arrangement, and but for magnetic metals and some other magnets set the film's thinning and inner displacements and each slab's far face, which DFT holds as they are. r²SCAN+rVV10 in our DFT code (PAW, 480 eV, dipole correction) relaxed up to 6 Å on each side of the interface, and the same atoms of each slab alone, for up to three pairs of endings. The values are those of the pair with the highest work of separation less the cost of its two cuts, which is the potential's less what the bare slabs gain in DFT. That pair's bare film is then compared, by its shape, with a table, made once beforehand, of the substrates that this library's calculations relaxed for the same cut of its face. Here the most like of them lies clearly above the lowest in a cell that tiles this one, of those with no more paired anions. So the film is also started from that lowest slab, strained to fit, and relaxed and run in the same way as the search's. It ends 0.12 J/m² lower, so the work of separation, the film's bare levels and the dipole are that film's. The field that carries the film's band edges to the interface in the joined cell is still fitted with the search's own film. Band edges are those of the unstrained bulk crystals in HSE06, plus any spin–orbit shift, lined up by the atoms' potentials in each slab's middle, and followed to the interface along any field there. The spin–orbit shifts of Cu₃TaSe₄ are from r²SCAN in VASP.", "check_against_measurements": {"summary": "The valence offsets were compared with published measurements on 103 pairs, whatever face was measured, and the conduction offsets on 40, many of them derived from measured gaps. They were 0.91 and 0.93 eV off (root mean square). Half of the valence offsets were within 0.38 eV, but 19 missed by over 1 eV, and the worst by 3.9 eV. Sorted afterwards, those with a face that is said to be made neutral by a partly filled plane, or with a warning of a field, did no better than predicting no change, and those with a gap of over 6 eV were about 1.2 eV off. The work and the dipole are unchecked. About a fifth of the library was added after this comparison: most of its magnets, ordered alloys and semimetals, every crystal of over 24 atoms, and those with Pr, Nd or a noble gas.", "properties": {"valence offset": {"bar": "missed, with a mean error in a change of 0.92 eV, against a bar of 0.35 and 1.76 for predicting no change", "least_change_taken_as_resolved": "0.95 eV"}, "conduction offset": {"bar": "missed, with a mean error in a change of 0.70 eV, against a bar of 0.35 and 1.42 for predicting no change", "least_change_taken_as_resolved": "0.95 eV"}}}, "warnings": ["HSE06 can miss a magnet's gap by over 1 eV. It makes those of iron(III)'s and chromium(III)'s oxides too wide, and those of manganese(II)'s compounds too narrow.", "Nothing tests how far the two crystals would react in time, or whether this interface could be grown. Other faces, endings or oxygen contents can give very different values."], "caution": "Some of these results are doubtful; see the notes after them.", "substrate": {"formula": "YFeO3", "space_group": "Pnma", "lattice_lengths_A": [5.588, 7.568, 5.253], "face": "(001)", "cells_in_the_ending": 1, "outer_planes_before_relaxing": "O₂, O at 0.4 Å, Y₂Fe₂ at 1.0 Å, O at 1.6 Å", "on_the_relaxed_bare_face": "each element's outermost atom lies at a depth of 0.0 Å for O, 0.8 Å for Y and 0.9 Å for Fe", "space_group_note": "The group is that without the spins. The cell was relaxed in a magnetic order of lower symmetry.", "hse06_gap_eV": 3.63, "r2scan_rvv10_gap_without_spin_orbit_coupling_eV": 1.64, "spin_orbit_coupling_included": false, "bare_ionisation_energy_eV": 6.52, "bare_electron_affinity_eV": 2.89}, "film": {"formula": "Cu3TaSe4", "space_group": "P-43m", "lattice_lengths_A": [5.619, 5.619, 5.619], "face": "(110)", "cells_in_the_ending": 1, "outer_planes_before_relaxing": "CuSe, CuTaSe₂ at 2.0 Å (the cut goes through a plane of Cu₂Se₂, and leaves it partly filled, with CuSe)", "on_the_relaxed_bare_face": "each element's outermost atom lies at a depth of 0.0 Å for Se, 1.9 Å for Ta and 1.9 Å for Cu", "note": "The lattice lengths are the unstrained crystal's, and the bare levels the strained film's.", "hse06_gap_eV": 2.39, "r2scan_rvv10_gap_without_spin_orbit_coupling_eV": 1.74, "spin_orbit_coupling_included": true, "bare_ionisation_energy_eV": 7.19, "bare_electron_affinity_eV": 4.8}, "fit": "1 cell of Cu₃TaSe₄(110) on 1 of YFeO₃(001), with [001] along [100], in 42.3 Å² and 130 atoms; the film is strained by −0.5% and −4.8% in the plane and +2.5% along its normal", "values": {"valence_offset_eV": 1.12, "conduction_offset_eV": -0.12, "work_of_separation_J_per_m2": 0.84, "shortest_distance_across_A": 1.91, "interface_dipole_eV": 1.79, "alignment": "between types I and II, as the two conduction edges are nearly level"}, "standard_errors": {}, "definitions": {"valence_offset_eV": "The film's valence edge less the substrate's.", "conduction_offset_eV": "The film's conduction edge less the substrate's.", "work_of_separation_J_per_m2": "The energy to part the interface into two relaxed slabs, with the film still strained.", "shortest_distance_across_A": "The shortest distance between an atom of the substrate and one of the film.", "interface_dipole_eV": "How far joining raises the film's levels against the substrate's, from where a common vacuum level puts them."}, "search": ["the learned potential PET-MAD, with D3's dispersion, relaxed 32 placings, and has a work of separation of 1.07 J/m² for this one, against its own bare slabs", "YFeO₃ ends, before relaxing and in one cell of its face, in O₂, O at 0.4 Å, Y₂Fe₂ at 1.0 Å, O at 1.6 Å", "Cu₃TaSe₄ ends, before relaxing and in one cell of its face, in CuSe, CuTaSe₂ at 2.0 Å (the cut goes through a plane of Cu₂Se₂, and leaves it partly filled, with CuSe)", "the potential has no spin, and was given Ga in place of Fe"], "other_endings": [], "bonding": "shortest distance across 1.91 Å (Cu–O, the film's atom first); contacts within 1.17 times their covalent radii and 0.7 Å of both atoms' shortest: Cu–O 2.4 per nm² at 1.91 Å, Se–Fe 2.4 per nm² at 2.73 Å, Se–Y 2.4 per nm² at 3.01 Å", "magnetism": ["bulk YFeO₃ is antiferromagnetic, with 4.0 µB on Fe, which came lowest from 4 collinear starts in VASP's r²SCAN before it was relaxed, by 82 meV for each magnetic atom; longer and non-collinear orders weren't tried, and the real crystal's may differ", "in our DFT code's spheres, which differ from VASP's, its magnetic atoms nearest the interface have 3.6 to 3.7 µB on Fe, against 3.6 µB on Fe at the bare face; inside the slab they have 3.8 µB on Fe", "YFeO₃'s cells are counted as magnetic ones, and its slab's moments needn't cancel", "YFeO₃'s edges leave out spin–orbit coupling", "with spins started as in the bulk, the joined cell has 0.0 µB, and its parts 0.0"], "moments_of_the_structures_atoms_bohr_magnetons": [-0.17, 0.17, -0.0, -0.0, 3.62, -3.62, 0.0, 0.0, 0.04, -0.04, -0.07, 0.07, -0.0, -0.0, -3.76, 3.76, -0.0, 0.0, -0.01, 0.01, 0.01, -0.01, -0.0, 0.0, 3.78, -3.78, -0.0, -0.0, 0.01, -0.01, -0.01, 0.01, 0.0, -0.0, -3.79, 3.79, 0.0, -0.0, -0.01, 0.01, 0.01, -0.01, -0.0, 0.0, 3.79, -3.79, 0.0, -0.0, 0.01, -0.01, -0.01, 0.01, 0.0, -0.0, -3.79, 3.79, -0.0, 0.0, -0.01, 0.01, 0.01, -0.01, -0.0, 0.0, 3.79, -3.79, 0.0, -0.0, 0.01, -0.0, -0.0, 0.01, 0.0, -0.0, -3.77, 3.76, -0.0, 0.0, -0.09, 0.03, 0.01, -0.04, -0.01, -0.0, 3.66, -3.62, 0.0, -0.01, -0.13, 0.17, -0.0, -0.0, -0.0, 0.0, -0.0, -0.0, -0.0, -0.0, -0.0, -0.0, -0.0, 0.0, 0.0, -0.0, -0.0, -0.0, 0.0, -0.0, 0.0, 0.0, -0.0, 0.0, 0.0, 0.0, -0.0, 0.0, 0.0, -0.0, 0.0, -0.0, 0.01, 0.0, 0.0, 0.0, 0.01, 0.01, -0.0, 0.0, -0.04, 0.01], "structure": {"cell_A": [[5.588, 0.0, 0.0], [0.0, 7.568, 0.0], [0.0, 0.0, 57.6]], "symbols": "O O O Y Fe Fe Y O O O O O O Y Fe Fe Y O O O O O O Y Fe Fe Y O O O O O O Y Fe Fe Y O O O O O O Y Fe Fe Y O O O O O O Y Fe Fe Y O O O O O O Y Fe Fe Y O O O O O O Y Fe Fe Y O O O O O O Y Fe Fe Y O O O Se Cu Cu Ta Se Se Se Cu Cu Se Cu Ta Se Se Se Cu Cu Se Cu Ta Se Se Se Cu Cu Se Cu Ta Se Se Se Cu Cu Se Cu Ta Se Se Cu Se", "substrate_atoms": 90, "positions_from_the_learned_potential_A": [[1.86, 3.61, 6.65], [1.86, 0.18, 6.65], [0.15, 5.67, 7.1], [2.99, 1.89, 7.41], [0.19, 7.55, 7.55], [0.19, 3.8, 7.54], [2.46, 5.68, 7.47], [5.29, 1.89, 7.71], [3.95, 4.16, 8.47], [3.95, 7.19, 8.47], [1.1, 4.12, 9.21], [1.1, 7.22, 9.21], [2.59, 1.89, 9.55], [5.21, 5.67, 9.93], [2.82, 7.56, 10.1], [2.82, 3.79, 10.1], [0.39, 1.89, 10.21], [3.02, 5.68, 10.64], [4.48, 3.34, 11.12], [4.48, 0.44, 11.12], [1.7, 3.35, 11.7], [1.7, 0.43, 11.7], [0.22, 5.68, 12.13], [3.19, 1.89, 12.61], [0.0, 0.0, 12.71], [0.0, 3.78, 12.71], [2.4, 5.68, 12.81], [5.37, 1.89, 13.29], [3.89, 4.21, 13.72], [3.89, 7.14, 13.72], [1.09, 4.21, 14.33], [1.09, 7.14, 14.33], [2.58, 1.89, 14.75], [5.2, 5.68, 15.24], [2.79, 0.0, 15.34], [2.79, 3.78, 15.34], [0.39, 1.89, 15.43], [3.01, 5.68, 15.92], [4.5, 3.35, 16.34], [4.5, 0.43, 16.34], [1.7, 3.35, 16.95], [1.7, 0.43, 16.95], [0.22, 5.68, 17.38], [3.19, 1.89, 17.86], [0.0, 0.0, 17.96], [0.0, 3.78, 17.96], [2.4, 5.68, 18.06], [5.37, 1.89, 18.54], [3.89, 4.21, 18.97], [3.89, 7.14, 18.97], [1.09, 4.21, 19.58], [1.09, 7.14, 19.58], [2.58, 1.89, 20.01], [5.2, 5.68, 20.49], [2.79, 0.0, 20.59], [2.79, 3.78, 20.59], [0.39, 1.89, 20.69], [3.01, 5.68, 21.17], [4.5, 3.35, 21.6], [4.5, 0.43, 21.6], [1.7, 3.35, 22.21], [1.7, 0.43, 22.21], [0.22, 5.68, 22.63], [3.19, 1.89, 23.12], [0.0, 0.0, 23.22], [0.0, 3.78, 23.22], [2.4, 5.68, 23.31], [5.37, 1.89, 23.8], [3.89, 4.2, 24.19], [3.88, 7.16, 24.19], [1.1, 4.2, 24.82], [1.1, 7.16, 24.81], [2.56, 1.89, 25.28], [5.2, 5.68, 25.68], [2.79, 0.02, 25.82], [2.78, 3.76, 25.81], [0.38, 1.86, 25.96], [2.99, 5.67, 26.32], [4.49, 3.41, 26.7], [4.51, 0.34, 26.71], [1.73, 3.41, 27.56], [1.7, 0.38, 27.48], [0.27, 5.65, 27.91], [3.16, 1.84, 28.58], [5.46, 7.56, 28.39], [5.48, 3.76, 28.28], [2.54, 5.7, 28.44], [5.4, 1.9, 28.78], [3.9, 4.1, 29.35], [3.78, 7.32, 29.26], [0.74, 6.91, 50.95], [5.12, 5.03, 50.38], [2.08, 7.16, 48.95], [4.88, 7.19, 48.97], [3.45, 5.15, 48.77], [3.46, 1.57, 48.98], [0.71, 3.4, 46.84], [4.73, 1.54, 46.92], [4.86, 5.33, 46.82], [0.69, 7.25, 46.96], [2.08, 3.39, 44.84], [4.9, 3.4, 44.84], [3.47, 1.42, 44.84], [3.46, 5.37, 44.84], [0.71, 7.18, 42.77], [4.81, 5.29, 42.8], [4.81, 1.51, 42.8], [0.71, 3.4, 42.83], [2.08, 7.18, 40.77], [4.9, 7.18, 40.77], [3.47, 5.2, 40.77], [3.46, 1.59, 40.77], [0.71, 3.4, 38.7], [4.81, 1.51, 38.73], [4.81, 5.29, 38.73], [0.71, 7.18, 38.76], [2.08, 3.39, 36.69], [4.9, 3.4, 36.7], [3.47, 1.42, 36.69], [3.46, 5.37, 36.7], [0.67, 7.3, 34.64], [4.88, 5.36, 34.75], [4.7, 1.59, 34.56], [0.71, 3.42, 34.7], [2.17, 7.24, 32.78], [4.93, 7.14, 32.59], [3.46, 5.21, 32.83], [3.57, 1.58, 32.42], [4.61, 5.18, 30.78], [0.9, 6.71, 30.75]], "relaxed_positions_A": [[1.86, 3.61, 6.65], [1.86, 0.18, 6.65], [0.15, 5.67, 7.1], [2.99, 1.89, 7.41], [0.19, 7.55, 7.55], [0.19, 3.8, 7.54], [2.46, 5.68, 7.47], [5.29, 1.89, 7.71], [3.95, 4.16, 8.47], [3.95, 7.19, 8.47], [1.1, 4.12, 9.21], [1.1, 7.22, 9.21], [2.59, 1.89, 9.55], [5.21, 5.67, 9.93], [2.82, 7.56, 10.1], [2.82, 3.79, 10.1], [0.39, 1.89, 10.21], [3.02, 5.68, 10.64], [4.48, 3.34, 11.12], [4.48, 0.44, 11.12], [1.7, 3.35, 11.7], [1.7, 0.43, 11.7], [0.22, 5.68, 12.13], [3.19, 1.89, 12.61], [0.0, 0.0, 12.71], [0.0, 3.78, 12.71], [2.4, 5.68, 12.81], [5.37, 1.89, 13.29], [3.89, 4.21, 13.72], [3.89, 7.14, 13.72], [1.09, 4.21, 14.33], [1.09, 7.14, 14.33], [2.58, 1.89, 14.75], [5.2, 5.68, 15.24], [2.79, 0.0, 15.34], [2.79, 3.78, 15.34], [0.39, 1.89, 15.43], [3.01, 5.68, 15.92], [4.5, 3.35, 16.34], [4.5, 0.43, 16.34], [1.7, 3.35, 16.95], [1.7, 0.43, 16.95], [0.22, 5.68, 17.38], [3.19, 1.89, 17.86], [0.0, 0.0, 17.96], [0.0, 3.78, 17.96], [2.4, 5.68, 18.06], [5.37, 1.89, 18.54], [3.89, 4.21, 18.97], [3.89, 7.14, 18.97], [1.09, 4.21, 19.58], [1.09, 7.14, 19.58], [2.58, 1.89, 20.01], [5.2, 5.68, 20.49], [2.79, 0.0, 20.59], [2.79, 3.78, 20.59], [0.39, 1.89, 20.69], [3.01, 5.68, 21.17], [4.5, 3.35, 21.6], [4.5, 0.43, 21.6], [1.7, 3.35, 22.21], [1.7, 0.43, 22.21], [0.22, 5.68, 22.63], [3.19, 1.89, 23.12], [0.0, 0.0, 23.22], [0.0, 3.78, 23.22], [2.4, 5.68, 23.31], [5.37, 1.89, 23.8], [3.88, 4.21, 24.2], [3.88, 7.15, 24.19], [1.1, 4.21, 24.84], [1.1, 7.14, 24.82], [2.56, 1.9, 25.26], [5.2, 5.69, 25.71], [2.79, 0.03, 25.83], [2.78, 3.77, 25.83], [0.4, 1.87, 25.96], [3.02, 5.68, 26.35], [4.5, 3.41, 26.74], [4.53, 0.36, 26.72], [1.74, 3.4, 27.55], [1.71, 0.42, 27.48], [0.27, 5.66, 27.91], [3.15, 1.87, 28.58], [5.44, 7.58, 28.43], [5.48, 3.76, 28.34], [2.51, 5.71, 28.44], [5.41, 1.91, 28.82], [3.83, 4.09, 29.38], [3.73, 7.35, 29.26], [0.73, 6.92, 50.97], [5.11, 5.03, 50.4], [2.08, 7.16, 48.96], [4.87, 7.2, 48.98], [3.44, 5.16, 48.78], [3.46, 1.58, 49.0], [0.71, 3.41, 46.85], [4.72, 1.55, 46.93], [4.85, 5.34, 46.84], [0.69, 7.25, 46.98], [2.08, 3.4, 44.85], [4.89, 3.41, 44.85], [3.46, 1.43, 44.85], [3.45, 5.38, 44.85], [0.71, 7.19, 42.79], [4.8, 5.3, 42.82], [4.81, 1.51, 42.82], [0.71, 3.41, 42.85], [2.08, 7.18, 40.78], [4.89, 7.19, 40.78], [3.46, 5.21, 40.78], [3.45, 1.59, 40.78], [0.71, 3.4, 38.71], [4.8, 1.51, 38.75], [4.81, 5.3, 38.74], [0.71, 7.19, 38.77], [2.08, 3.4, 36.71], [4.89, 3.41, 36.71], [3.46, 1.43, 36.71], [3.45, 5.38, 36.71], [0.69, 7.29, 34.67], [4.88, 5.36, 34.76], [4.74, 1.58, 34.59], [0.71, 3.42, 34.71], [2.15, 7.22, 32.78], [4.92, 7.13, 32.62], [3.45, 5.19, 32.85], [3.56, 1.57, 32.47], [4.62, 5.1, 30.79], [0.88, 6.66, 30.78]], "largest_force_eV_per_A": 0.049}, "notes_on_the_results": {"warnings": ["Cu₃TaSe₄'s bare levels, and so the dipole, are those of its partly filled plane, and may be far from a real surface's. So may the line-up, where the crystals hardly bond.", "Alone, the slab of Cu₃TaSe₄ has rearranged, moving an atom of Cu by 3.8 Å. Its bare levels are that slab's, and the work is measured against it.", "The joined cell is the search's own, and wasn't started again from the lower bare film, so it may not be the lowest. A lower one would have a higher work, and could have another line-up and dipole.", "The comparison with measurements had each search's own bare slabs and joined cell, so it doesn't test a work that is found this way."]}, "run_times": ["structure search with the learned potential PET-MAD and D3 (130 atoms): 230 s on 16 vCPUs (Intel Xeon).", "r²SCAN+rVV10 potentials and edges of a bulk crystal in our DFT code, 2 runs (8 to 20 atoms): 5 to 20 s each on 16 vCPUs (AMD EPYC, Intel Xeon).", "HSE06 band edges of a bulk crystal in our DFT code, 2 runs (8 to 20 atoms): 12 to 21 s each on 16 vCPUs (AMD EPYC).", "r²SCAN+rVV10 relaxation of a slab in our DFT code, 3 runs (40 to 130 atoms): 111 to 1,335 s each on 16 vCPUs (AMD EPYC, Intel Xeon).", "r²SCAN+rVV10 single point of a slab in our DFT code (130 atoms): 620 s on 60 vCPUs (Intel Xeon).", "r²SCAN+rVV10 single point of a slab in our DFT code, 2 runs (40 to 90 atoms): 46 to 109 s each on 16 vCPUs (AMD EPYC, Intel Xeon).", "r²SCAN+rVV10 relaxation of the film that starts from the table's slab in our DFT code (40 atoms): 106 s on 16 vCPUs (Intel Xeon).", "r²SCAN+rVV10 single point of the film that starts from the table's slab in our DFT code (40 atoms): 56 s on 16 vCPUs (Intel Xeon).", "HSE06 band edges of YFeO₃, at listed points and over the zone, in our DFT code (20 atoms): 33 s on 16 vCPUs (AMD EPYC).", "HSE06 band edges of Cu₃TaSe₄, at listed points and over the zone, in our DFT code (8 atoms): 18 s on 16 vCPUs (AMD EPYC)."]}